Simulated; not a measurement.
{"reaction": "NbF5 + Si2H6 → Nb(SiH3)F4 + SiH3F", "what": "Silylation in the gas: F on Nb changes places with SiH3 on the Si of Si2H6.", "about": "One reaction of two uncharged molecules in the gas. The first is a precursor for atomic layer or chemical vapour deposition, a fragment of one or the product of its earlier exchanges, and the other a co-reactant, etchant, by-product or radical that it may meet. Such reactions run where doses overlap, and are only analogues of those on a surface. The reaction was listed by rule, so the same pair may react faster in another way, and its molecules may never have been made. Each is taken as a monomer, though some, such as BH3 and many of Al's, dimerise. Formulas show which atoms are joined, and no multiple bonds.", "method": {"program": "PySCF 2.15.1, in Gaussian basis sets with density fitting. Elements beyond Kr have scalar-relativistic core potentials, and lighter ones no relativity.", "search": "The learned potential OrbMol-v2 searched each molecule's shapes, conformers and spins. It sought the path from random guesses with the bonds half made, and by drawing the free molecules together, and followed each saddle down on both sides. Isomers of one complex are taken to interconvert freely.", "structures": "The lowest few forms of each molecule and the lowest path's saddles were relaxed in ωB97X-D3(BJ), in def2-TZVP with def2-SVP on C and H. So were that path's intermediates, and the reactants' complex and the deepest one where the potential binds them by over 34 kJ/mol, in one whole spin. That functional also gave the harmonic vibrations (by finite differences), the dipoles, the Mayer bond orders and the Hirshfeld charges, whose free atoms are spherical, spin-restricted Hartree–Fock ones.", "energies": "Single points on those structures in def2-TZVPD, with no counterpoise correction. ωB97M-V is the main method, and each molecule has the spin that is lowest in it. Open shells are unrestricted, and so is a singlet saddle, pair's complex or molecule with a partly filled d shell, where ωB97X-D3(BJ) finds that lower. Those states were tested for stability only in that functional, from which the others start. The d⁰ molecules of Cr, Ru and Os were tested too, unless a doubt says otherwise, but are taken as open shells only where all four functionals prefer that by 8 kJ/mol or more, since exact exchange favours it. Other singlet molecules are restricted and untested. r²SCAN has no exact exchange, and usually puts barriers too low. Spin–orbit coupling is left out, but for the levels of free O, OH and halogen atoms, which are from separate first-order PBE0 runs in our DFT code.", "CCSD(T)": "On restricted Hartree–Fock orbitals with a frozen core, in def2-TZVPP, plus MP2's change on going to def2-QZVPP. It isn't extrapolated to a complete basis. Transition metals' outer s and p shells, and the d shells of Ga to Br and In to I, are correlated in these valence bases with no counterpoise correction, which overbinds their saddles and complexes (by up to 26 kJ/mol, or 39%, in a few tests in MP2).", "thermal_terms": "Ideal gases at 1 bar, of rigid rotors with unscaled harmonic vibrations, each in one conformer. The entropy of modes under about 100 cm⁻¹ is damped by Grimme's formula. All the methods share these terms.", "rates": "Transition-state theory from the free reactants over each saddle, with Eckart's tunnelling. That is in series with their meeting, as hard spheres 5 Å across, and with the products' parting, by detailed balance with such a meeting (or for a single product, with its falling apart at kT/h). They're forward rates, in the limit of high pressure, with any complex in a steady state. An error of 10 kJ/mol changes one eightfold at 300 °C. The shared entropies' error can be tenfold too, and isn't in the spread."}, "known_errors": ["Against measurements on small molecules, ωB97M-V missed three of our five marks. Its reaction enthalpies are off by 7 kJ/mol on average (8%) in 27 cases with no transition metal, which passed, and by 20 (24%) in 14 with one, which missed. Its 16 rates of abstraction are off threefold on average, which passed. Its 12 other rates are off twentyfold, and their changes between like cases by 106%, which missed. The worst are its only two of transition metals: Ti(NMe2)4 with NH3 is ten million times too slow, for no known reason, and Fe(CO)4 with H2, which changes spin, 20,000 times too fast. Its 20 activation energies are off by 7 kJ/mol (42%), which missed. In that order CCSD(T), which lacks that Ti case, is off by 6%, 16%, elevenfold, eightfold and 21%. Four more cases have no calculated rate. Nearly all the rates are of silanes and germanes, and none is of Mo, W, Ru, Rh or Ir, nor of an exchange between centres, a silylation, an addition to an oxo or a transfer of O.", "In 47 random cases with a rate, most of them small, a separate search from other random starts gave one over ten times higher in 1 (2%), by 300,000 times, and over ten times lower in 2.", "DFT refines only the potential's lowest saddle for a stage, unless that fails. "], "molecules": {"NbF5": {"spin": "singlet", "reacting_bonds": ["Nb–F 1.87 Å, order 0.93"], "charges_e": ["Nb +1.16"], "dipole_D": 0.01, "symmetry_number": 6}, "Si2H6": {"spin": "singlet", "reacting_bonds": ["Si–Si 2.33 Å, order 0.95"], "charges_e": ["Si +0.20"], "dipole_D": 0.0, "symmetry_number": 6}, "Nb(SiH3)F4": {"spin": "singlet", "reacting_bonds": ["Nb–Si 2.61 Å, order 0.98"], "charges_e": ["Nb +0.95"], "dipole_D": 0.59, "symmetry_number": 2}, "SiH3F": {"spin": "singlet", "reacting_bonds": ["Si–F 1.61 Å, order 1.06"], "charges_e": ["Si +0.43"], "dipole_D": 1.32, "symmetry_number": 3}}, "reaction_enthalpy_at_298_K_kJ_mol": {"ωB97M-V": 27.0, "PW6B95-D3(BJ)": 28.3, "PBE0-D3(BJ)": 38.3, "r²SCAN-D4": 45.8, "CCSD(T)": 26.6, "range": "19.2 kJ/mol, 58% of their mean size", "signs": "agree"}, "of_which_zero_point_kJ_mol": 1.5, "reaction_entropy_at_298_K_J_mol_K": 15.4, "ωB97M-V_reaction_free_energy_at_1_bar_kJ_mol": {"100 °C": 21.6, "200 °C": 20.5, "300 °C": 19.6, "400 °C": 18.7}, "paths": [{"whole_spin": "singlet", "tries": 192, "path": "The lowest found. A lower one may exist.", "stages": [{"saddle_between": "an intermediate with both the old and the new bonds and the products' complex, by descents in DFT", "imaginary_mode_cm-1": "256i", "enthalpy_over_the_free_reactants_at_298_K_kJ_mol": {"ωB97M-V": 95.3, "PW6B95-D3(BJ)": 78.7, "PBE0-D3(BJ)": 89.2, "r²SCAN-D4": 86.8, "CCSD(T)": 93.8, "range": "16.6 kJ/mol, 19% of their mean size", "signs": "agree"}, "of_which_zero_point_kJ_mol": 10.0, "entropy_at_298_K_J_mol_K": -172.7, "parting": ["Nb–F 2.23 Å, order 0.25", "Si–Si 2.53 Å, order 0.52"], "forming": ["Nb–Si 2.61 Å, order 0.74", "Si–F 1.70 Å, order 0.77"], "other_bonds_between_the_two": ["Nb–Si 3.15 Å, order 0.18", "Nb–H 2.08 Å, order 0.30"], "charge_on_the_first_reactants_atoms_e": -0.16, "structure_Å": "Nb 0.00 0.00 0.00; F 0.07 1.58 0.97; F 0.70 -1.10 1.34; F -0.14 0.79 -1.69; F -0.53 -1.92 -1.01; F -1.80 -0.25 0.34; Si 0.81 -2.32 -1.96; H 0.50 -3.77 -1.95; H 2.34 -2.44 -1.92; H 0.55 -1.63 -3.23; Si 2.36 -0.62 -0.92; H 3.33 -1.31 -0.06; H 1.97 0.67 -0.10; H 2.94 -0.08 -2.17"}]}], "rates": {"°C": [100, 200, 300, 400], "log10_rate_constant_cm3_per_molecule_and_s": {"ωB97M-V": [-28.8, -25.8, -23.8, -22.3], "PW6B95-D3(BJ)": [-26.4, -23.9, -22.3, -21.1], "PBE0-D3(BJ)": [-27.9, -25.1, -23.2, -21.9], "r²SCAN-D4": [-27.6, -24.8, -23.0, -21.7], "CCSD(T)": [-28.5, -25.6, -23.6, -22.2], "range": [2.4, 1.9, 1.5, 1.2]}, "ωB97M-V_log10_chance_per_collision": [-19.3, -16.3, -14.4, -13.0], "ωB97M-V_limited_at_300_°C_by": "a saddle", "ωB97M-V_tunnelling_factor_at_the_highest_saddle": [1.0, 1.0, 1.0, 1.0]}, "doubts": ["Some of these results are doubtful; see the notes after them."], "notes_on_the_results": {"doubts": ["In DFT the singlet path stops at an intermediate, and the rest of the way wasn't followed, so a higher saddle may have been missed."]}, "run_times": ["search over shapes, conformers and spins, with the learned potential OrbMol-v2, 4 runs (5 to 9 atoms): 13 to 27 s each on 4 vCPUs (AMD EPYC, Intel Xeon).", "ωB97X-D3(BJ) relaxations and vibrations, and single points in four functionals, in PySCF, 2 runs (6 to 9 atoms): 133 to 474 s each on 8 vCPUs (AMD EPYC).", "ωB97X-D3(BJ) relaxations and vibrations, and single points in four functionals, in PySCF, 2 runs (5 to 8 atoms): 30 to 60 s each on 4 vCPUs (AMD EPYC).", "search for a reaction's path, with the learned potential OrbMol-v2, 2 runs (14 atoms): 309 to 362 s each on 16 vCPUs (AMD EPYC, Intel Xeon).", "ωB97X-D3(BJ) saddle search and vibrations, and single points in four functionals, in PySCF (14 atoms): 2,003 s on 16 vCPUs (AMD EPYC).", "CCSD(T) in a triple-zeta basis, and MP2 in that and a quadruple-zeta one, in PySCF (14 atoms): 2,258 s on 32 vCPUs (AMD EPYC).", "CCSD(T) in a triple-zeta basis, and MP2 in that and a quadruple-zeta one, in PySCF (6 atoms): 463 s on 8 vCPUs (AMD EPYC).", "CCSD(T) in a triple-zeta basis, and MP2 in that and a quadruple-zeta one, in PySCF, 2 runs (5 to 8 atoms): 18 to 59 s each on 4 vCPUs (AMD EPYC).", "CCSD(T) in a triple-zeta basis, and MP2 in that and a quadruple-zeta one, in PySCF (9 atoms): 794 s on 16 vCPUs (AMD EPYC)."]}